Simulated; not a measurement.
{"series": "Pairs of N on a site of O with a defect on a site of La in hexagonal La2O3, at the charge -2", "what_changes": "the partner", "about": "These values are gathered from the members' own records, and the series may have further members that aren't given here. A pair of members is compared in the methods that have both. The methods disagree on it if two put it in opposite orders, each by more than any stated margin, and it's otherwise too close to tell if one is within that margin. Signs are counted likewise. A percentage is null where the mean size is within the margin. Agreement between methods doesn't show that they're right.", "quantities": [{"quantity": "the relaxation volume with the Fermi level tied to the valence band's edge, in Å³", "methods_and_checks": ["Plane-wave PAW DFT, from supercells' stresses, with each method on its own lattice. Against measurements, and as a share of their mean size, HSE06 missed the volumes of 12 dopants in Si, Ge, GaAs and diamond by 20% on average, the pressure shifts of 16 levels in Si, Ge, GaAs and InP by 19%, and the traceless dipoles of 6 defects in Si and diamond by 26%, with every clear sign right. Most of those levels' shifts are largely the band's own. No other host was checked, and so no oxide or nitride."], "members": [{"member": "Si on a site of La", "HSE06": 8.4, "DD-r²SCAN": 6.9, "r²SCAN": 6.4}, {"member": "Zr on a site of La"}]}]}